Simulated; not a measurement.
{"property": "segregation of a dopant, solute or vacancy to a planar fault", "host": "BN", "host_structure": "zinc-blende", "fault": "coherent twin boundary on (1 1 1)", "guest": "As on a site of N, neutral", "series": ["Guests on sites of N at the coherent twin boundary on (1 1 1) in zinc-blende BN"], "definition": "A segregation energy is that of the cell with the guest at a site, less that with it at the reference, 7.6 Å from the fault's middle. A negative one means that the fault binds the guest. The twin is a rotated one, which keeps the crystal's polarity. The record is for this charge alone, which needn't be the stable one.", "method": "r²SCAN, with plane waves and PAW, in a fixed periodic cell of 384 sites, in which the faults lie 17 Å apart and the guest 8.8 Å from its images. The learned potential PET-MAD, which knows no charge, relaxed 24 starts, with the guest or its neighbours pushed off each site. r²SCAN relaxed every atom, from each ideal site, shaken and without symmetry. The plane waves faded out smoothly about a cutoff of 510 eV, with Gaussian smearing of 0.01 eV, and energies are taken to zero width. The k-mesh was 3×3×1, shifted off Γ. The DFT code's search for lower electronic states ran on each final structure, and included magnetic ones. HSE06 and PBEsol repeated the main sites as single points on r²SCAN's structures, at 480 and 480 eV. The structures were scaled by 0.999 for PBEsol, which brings the pure host to that functional's own volume. There is no spin–orbit coupling, and no vibration or temperature. Neighbours are listed out to 1.91 Å, or to 1.22 times the nearest one's distance if that is more.", "known_errors": "No segregation energy has been checked against a measurement. Wider or longer cells moved ten guests' energies by 0.003 eV (3%) on average, and at most by 0.019. A search with about three times the starts, and harder shakes, changed one of 32 cases drawn at random by over 0.01 eV: an interstitial H, by 0.08. None of those guests had a lone pair.", "segregation_energy_on_the_site_nearest_the_fault's_middle_eV": {"r2SCAN": -0.173, "HSE06": -0.167, "PBEsol": -0.18}, "agreement": "The methods agree on the sign. They span 0.013, or 7% of their mean size.", "sites": [{"height_ang": 0.79, "segregation_energy_eV": {"r2SCAN": -0.173, "HSE06": -0.167, "PBEsol": -0.18}, "r2SCAN": {"without_the_guest": {"stacking": "hexagonal", "neighbours_ang": "3 B at 1.564, 1 B at 1.576", "bader_charge_e": -2.26}, "neighbours_ang": "3 B at 1.819, 1 B at 1.835", "move_off_the_site_ang": 0.0, "bader_charge_e": -1.01, "gap_on_a_mesh_that_misses_the_band_edges_eV": 4.65}}, {"height_ang": -1.31, "segregation_energy_eV": {"r2SCAN": -0.068, "HSE06": -0.063, "PBEsol": -0.07}, "r2SCAN": {"without_the_guest": {"stacking": "cubic", "neighbours_ang": "4 B at 1.564", "bader_charge_e": -2.27}, "neighbours_ang": "4 B at 1.820", "move_off_the_site_ang": 0.01, "bader_charge_e": -1.03, "gap_on_a_mesh_that_misses_the_band_edges_eV": 4.66}}, {"height_ang": 2.87, "segregation_energy_eV": {"r2SCAN": 0.003}, "r2SCAN": {"without_the_guest": {"stacking": "cubic", "neighbours_ang": "4 B at 1.563", "bader_charge_e": -2.26}, "neighbours_ang": "3 B at 1.816, 1 B at 1.822", "move_off_the_site_ang": 0.0, "bader_charge_e": -1.06, "gap_on_a_mesh_that_misses_the_band_edges_eV": 4.68}}, {"height_ang": -3.4, "segregation_energy_eV": {"r2SCAN": 0.003}, "r2SCAN": {"without_the_guest": {"stacking": "cubic", "neighbours_ang": "4 B at 1.563", "bader_charge_e": -2.26}, "neighbours_ang": "3 B at 1.816, 1 B at 1.823", "move_off_the_site_ang": 0.0, "bader_charge_e": -1.05, "gap_on_a_mesh_that_misses_the_band_edges_eV": 4.66}}, {"height_ang": 7.04, "segregation_energy_eV": {"r2SCAN": 0.0}, "r2SCAN": {"without_the_guest": {"stacking": "cubic", "neighbours_ang": "4 B at 1.563", "bader_charge_e": -2.26}, "neighbours_ang": "3 B at 1.817, 1 B at 1.823", "move_off_the_site_ang": 0.0, "bader_charge_e": -1.06, "gap_on_a_mesh_that_misses_the_band_edges_eV": 4.68}}, {"height_ang": -7.56, "role": "the reference", "stands_at_eV": 0.0, "r2SCAN": {"without_the_guest": {"stacking": "cubic", "neighbours_ang": "4 B at 1.563", "bader_charge_e": -2.26}, "neighbours_ang": "3 B at 1.817, 1 B at 1.823", "move_off_the_site_ang": 0.0, "bader_charge_e": -1.05, "gap_on_a_mesh_that_misses_the_band_edges_eV": 4.67}}], "change_in_the_fault's_energy_for_each_percent_of_those_sites_mJ_per_m2": {"about": "It's an estimate for dilute guests spread at random, with no segregation. One part sums the energies on the 4 atomic planes of N nearest the fault, and is uncertain by about 0.6, from the reference alone. The other is from the fault's own stress, as each per cent changes the lattice by +0.383%, taken as alike along all axes.", "r2SCAN": -1.3, "its_parts": {"from_the_sites": -6.7, "from_the_lattice": 5.4}}, "relaxation_volume_at_the_reference_from_the_cell's_pressure_r2SCAN_ang3": 13.5, "clean_fault_r2SCAN": {"energy_mJ_per_m2": 93.8, "expansion_along_the_normal_ang": 0.019, "volume_for_each_site_ang3": 5.89}, "perfect_crystal_r2SCAN": {"space_group": "F-43m (216)", "unstrained_cell_to_which_the_indices_refer": {"a_ang": 3.61, "b_ang": 3.61, "c_ang": 3.61, "alpha": 90.0, "beta": 90.0, "gamma": 90.0}, "bulk_modulus_at_fixed_shape_and_sites_GPa": 391, "unstrained_gap_eV": 5.0}, "structures_r2SCAN": {"about": "The atoms are those nearest the guest, in Å from it, with z along the fault's normal.", "cell_ang": [[7.657, -4.421, 0.0], [0.0, 8.842, 0.0], [0.0, 0.0, 33.382]], "at_a_height_of_0.79_ang": ["As 0.000 0.000 0.000", "B -1.481 0.855 0.619", "B 0.000 -1.710 0.619", "B 1.481 0.855 0.619", "B 0.000 0.000 -1.835", "N 1.326 2.266 0.008", "N 2.625 0.015 0.008", "N -1.299 -2.281 0.008", "N 1.299 -2.281 0.008", "N -2.625 0.015 0.008", "N -1.326 2.266 0.008", "N -1.321 0.763 2.159", "N 0.000 -1.526 2.159", "N 1.321 0.763 2.159", "N -1.307 0.755 -2.183", "N 0.000 -1.510 -2.183", "N 1.307 0.755 -2.183"], "at_the_reference": ["As 0.000 0.000 0.000", "B -1.481 -0.855 0.613", "B 1.481 -0.855 0.613", "B 0.000 1.710 0.613", "B 0.000 0.000 -1.823", "N 1.304 2.278 0.007", "N 2.625 -0.009 0.007", "N -1.321 -2.269 0.007", "N 1.321 -2.269 0.007", "N -2.625 -0.009 0.007", "N -1.304 2.278 0.007", "N 1.308 0.755 -2.165", "N 0.000 -1.511 -2.165", "N -1.308 0.755 -2.165", "N -1.322 -0.763 2.155", "N 1.322 -0.763 2.155", "N 0.000 1.526 2.155"]}, "run_times": ["r²SCAN relaxation of the perfect crystal, in the DFT code (2 atoms): 6 s on 8 vCPUs (AMD EPYC).", "r²SCAN relaxation of a fault, with single points of it and of the perfect crystal, in the DFT code (32 atoms): 139 s on 16 vCPUs (Intel Xeon).", "a search of a guest's sites and forms on the learned potential PET-MAD (384 atoms): 496 s on 16 vCPUs (AMD EPYC).", "r²SCAN runs of the wide cell without a guest, in the DFT code, 2 runs (384 atoms): 28 to 224 s each on 16 vCPUs (AMD EPYC).", "r²SCAN relaxation and single point of a guest at one site, in the DFT code, 6 runs (384 atoms): 563 to 703 s each on 16 vCPUs (AMD EPYC).", "HSE06 single points on r²SCAN's structures, in the DFT code (384 atoms): 4,647 s on 60 vCPUs (AMD EPYC).", "PBEsol search for the perfect crystal's volume, in the DFT code (2 atoms): 4 s on 8 vCPUs (AMD EPYC).", "PBEsol single points on r²SCAN's structures, in the DFT code, 3 runs (384 atoms): 225 to 529 s each on 16 vCPUs (AMD EPYC, AMD EPYC 9755)."]}